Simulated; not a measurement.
{"formula": "LiPaIr", "space_group": "P4/nmm", "property": "plasma frequency and Fermi velocity", "method": {"name": "r²SCAN", "program": "The DFT code and BoltzTraP2 26.3.1", "known_error": "In our tests on 28 metals, its plasma frequencies missed the measured ones by 13% in the median and were mostly too high, most of all in the magnets Fe and FeSn, at 1.7 and 2.6 times the measured."}, "notes": ["BoltzTraP2 interpolated the bands from 405 irreducible k-points. The sums over the Fermi surface are at 300 K, without spin–orbit coupling. The plasma frequency is Drude's, unscreened. All electrons are taken to have one mean free path λ, which isn't calculated. Correlations that make electrons heavier are left out.", "In reality an actinide's 5f bands are much changed by spin–orbit coupling and by correlation, which are left out, so these figures are only a rough guide wherever those bands reach the Fermi level.", "The remaining notes are on the crystal's structure and ground state.", "Few compounds of Pa have been made, so a missing competing phase is likelier than usual.", "DFT can miss strong correlation in the 5f bands of protactinium, so the real states at the Fermi level may be quite different."], "structure": {"origin_choice": 2, "cell": {"a": 3.853, "c": 7.804}, "sites": [["Li", "2a", 0.75, 0.25, 0], ["Pa", "2c", 0.25, 0.25, 0.327], ["Ir", "2c", 0.25, 0.25, 0.7126]], "relaxed_in": "r²SCAN", "starting_structure": "a guess, made by putting other elements into another crystal's structure, and relaxing or resizing it with learned potentials"}, "values": {"plasma_frequency_eV": 4.01, "rms_fermi_velocity_1e5_m_per_s": 5.01, "resistivity_times_mean_free_path_1e-16_ohm_m2": 15.8, "lowest_plasma_frequency_eV": 1.08, "highest_plasma_frequency_eV": 4.85, "resistivity_times_mean_free_path_along_best_axis_1e-16_ohm_m2": 10.8, "resistivity_times_mean_free_path_along_worst_axis_1e-16_ohm_m2": 218}, "ground_state": {"method": "r²SCAN", "program": "dft", "energy_above_hull_meV_per_atom": 0, "magnetic_order": "none"}, "notes_on_the_results": {"notes": ["The plasma frequency is 4.85 eV in the ab plane and 1.08 along c, with a root mean square of 4.01. On their own k-mesh, these sums have 0.47 states per eV and atom at the Fermi level.", "The resistivity times λ is 10.8 × 10⁻¹⁶ Ω m² in the ab plane and 218 along c, with a harmonic mean of 15.8."]}, "run_times": {"this_property": ["r²SCAN single point with band energies, 2 runs (6 atoms, 384 k-points): 6 s (bands at 72 k-points) and 7 s (bands at 175 k-points) on 4 vCPUs (AMD EPYC).", "r²SCAN single point with band energies, 3 runs (6 atoms, 384 k-points): from 4 s to 7 s (both of those: bands at 320 k-points) on 16 vCPUs, summing to 17 s.", "BoltzTraP2, band interpolation and Boltzmann transport, 3 runs (6 atoms, 5 bands): from 4 s (72 irreducible k-points) to 4 s (405 irreducible k-points) on 4 vCPUs (AMD EPYC), summing to 12 s.", "Together these used 6.2 vCPU-minutes."]}}